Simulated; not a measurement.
{"material": "Pm-3m TbMg(100) on Cmc2₁ Y₃GaO₆(110)", "family": "metals on semiconductors and insulators", "design": {"substrate": "Y3GaO6", "film": "TbMg", "fit": 1}, "method": "One abrupt interface between two stoichiometric slabs in vacuum, at 0 K, with the film strained to the substrate. Indices are on the axes of each space group's standard setting. Each crystal was relaxed beforehand in r²SCAN+rVV10 in VASP. The learned potential PET-MAD ranked its faces and endings, and with D3 chose the arrangement, and but for magnetic metals and some other magnets set the film's thinning and inner displacements and each slab's far face, which DFT holds as they are. r²SCAN+rVV10 in our DFT code (PAW, 480 eV, dipole correction) relaxed up to 6 Å on each side of the interface, and the same atoms of each slab alone, for up to three pairs of endings. The values are those of the pair with the highest work of separation less the cost of its two cuts, which is the potential's less what the bare slabs gain in DFT. Band edges are those of the unstrained bulk crystals in HSE06, plus any spin–orbit shift from r²SCAN in VASP, lined up by the atoms' potentials in each slab's middle, and followed to the interface along any field there.", "check_against_measurements": {"summary": "The barriers were compared with published measurements on 249 pairs, whatever face was measured and with a pair's two barriers related by its measured gap, and were 0.45 eV off for electrons and 0.53 for holes (root mean square), with the largest misses on wide gaps. Their differences between two substrates under one metal beat predicting none, though for electrons only narrowly without the gaps of over 5 eV, but those between two metals on one substrate didn't: they were 0.44 eV off against 0.38, though 70% of those measured at 0.2 eV or more had the right sign. The works were compared with those of 62 pairs, mostly from liquid drops on ceramics or glass and then raised by 28% (the median by which the solid metals' calculated surface energies exceed their liquids' measured surface tensions), and were 0.76 J/m² too high on average, most of all on nitrides, SiC and diamond, and their differences were worse than predicting none (1.04 against 0.54 J/m²). The dipole is unchecked. Where two metals' barriers were calculated to differ by 0.65 eV or more, the measured difference was typically a third of that, so a ranking of metals is the calculation's, and may not hold in real contacts. The 25 electron barriers that were calculated at 0.6 eV or less, with 1.5 eV or more for holes, were 0.5 eV too low on average. About a fifth of the library was added after this comparison: most of its magnets, ordered alloys and semimetals, every crystal of over 24 atoms, and those with Pr, Nd or a noble gas. Eleven electron barriers with those metals, seven of them Cr's, were then 0.77 eV off, or 0.43 without Cr on BN, which was 2.2 eV too low. Three more were stopped unfinished.", "properties": {"electron barrier": {"bar": "missed, with an error in a change of substrate of 0.63 eV, against a bar of 0.40 and 1.31 for predicting no change", "least_change_taken_as_resolved": "0.65 eV"}, "hole barrier": {"bar": "missed, with an error in a change of substrate of 0.80 eV, against a bar of 0.40 and 1.71 for predicting no change", "least_change_taken_as_resolved": "0.8 eV"}}, "failed": {"a barrier's change between two metals on one substrate": "an error of 0.44 eV, against a bar of 0.40 and 0.38 for predicting no change", "work of separation": "an error in a change of 1.04 J/m², against a bar of 0.45 and 0.54 for predicting no change"}}, "known_limit": "Against measurements of liquid metals on crystals with a gap, this method's works of separation did worse than predicting no change. They are those of ideal, clean faces, and can be many times the measured ones, above all on diamond, SiC and nitrides. Where our DFT code holds a lanthanide's 4f shell in the core, it uses pslibrary's PAW files with an added f projector. That projector was set by agreement with VASP, so a repeat in VASP isn't wholly independent.", "warnings": ["The 4f electrons of Tb are held in the core, as for a trivalent atom, by pslibrary's PAW files with an added f projector that was set by agreement with VASP.", "Nothing tests how far the two crystals would react in time, or whether this interface could be grown. Other faces, endings or oxygen contents can give very different values."], "caution": "Some of these results are doubtful; see the notes after them.", "substrate": {"formula": "Y3GaO6", "space_group": "Cmc2_1", "lattice_lengths_A": [8.82, 11.061, 5.396], "face": "(110)", "cells_in_the_ending": 1, "outer_planes_before_relaxing": "O, YO at 0.4 Å, GaO at 1.1 Å, YO at 1.9 Å", "on_the_relaxed_bare_face": "each element's outermost atom lies at a depth of 0.0 Å for O, 0.3 Å for Y and 0.7 Å for Ga", "hse06_gap_eV": 5.43, "r2scan_rvv10_gap_without_spin_orbit_coupling_eV": 4.34, "spin_orbit_coupling_included": true, "bare_ionisation_energy_eV": 6.37, "bare_electron_affinity_eV": 0.93}, "film": {"formula": "TbMg", "space_group": "Pm-3m", "lattice_lengths_A": [3.788, 3.788, 3.788], "face": "(100)", "cells_in_the_ending": 1, "outer_planes_before_relaxing": "Tb, Mg at 1.9 Å", "on_the_relaxed_bare_face": "each element's outermost atom lies at a depth of 0.0 Å for Tb and 1.8 Å for Mg", "note": "The lattice lengths are the unstrained crystal's, and the bare levels the strained film's.", "bare_work_function_eV": 2.92}, "fit": "8 cells of TbMg(100) on 3 of Y₃GaO₆(110), with [011] along [001], in 114.5 Å² and 244 atoms; the film is strained by +0.7% and −1.0% in the plane and +0.3% along its normal", "values": {"electron_barrier_eV": 1.21, "hole_barrier_eV": 4.23, "work_of_separation_J_per_m2": 1.63, "shortest_distance_across_A": 2.05, "interface_dipole_eV": 0.78}, "standard_errors": {}, "definitions": {"electron_barrier_eV": "The substrate's conduction edge less the Fermi level.", "hole_barrier_eV": "The Fermi level less the substrate's valence edge.", "work_of_separation_J_per_m2": "The energy to part the interface into two relaxed slabs, with the film still strained.", "shortest_distance_across_A": "The shortest distance between an atom of the substrate and one of the film.", "interface_dipole_eV": "How far joining raises the film's levels against the substrate's, from where a common vacuum level puts them."}, "search": ["the learned potential PET-MAD, with D3's dispersion, relaxed 32 placings of 2 pairs of endings, and has a work of separation of 1.50 J/m² for this one", "Y₃GaO₆ ends, before relaxing and in one cell of its face, in O, YO at 0.4 Å, GaO at 1.1 Å, YO at 1.9 Å", "TbMg ends, before relaxing and in one cell of its face, in Tb, Mg at 1.9 Å", "the potential has no spin, and was given Y in place of Tb"], "other_endings": ["in the same DFT with TbMg ending in Mg, Tb at 1.9 Å, which ranks 0.63 J/m² behind: electron barrier 0.73 eV, hole barrier 4.70 eV, dipole +1.91 eV and work of separation 1.01 J/m², with a bare work function of 3.58 eV for TbMg and Mg–O nearest across (its joined cell's furthest atom, of O, moved 1.60 Å; less sure, for a rearranged joined cell and the start of a reaction or of mixing)"], "bonding": "shortest distance across 2.05 Å (Tb–O, the film's atom first); contacts within 1.17 times their covalent radii and 0.7 Å of both atoms' shortest: Tb–O 7.9 per nm² at 2.05–2.37 Å, Tb–Ga 0.9 per nm² at 2.88 Å, Tb–Y 0.9 per nm² at 3.61 Å", "structure": {"cell_A": [[5.396, 0.0, 0.0], [0.0, 21.22, 0.0], [0.0, 0.0, 50.4]], "symbols": "O Y O Ga O Y O O Y O O Y O O Y O Ga O Y O O Y O Ga O Y O O Y O O Y O O Y O Ga O Y O O Y O Ga O Y O O Y O O Y O O Y O Ga O Y O O Y O Ga O Y O O Y O O Y O O Y O Ga O Y O O Y O Ga O Y O O Y O O Y O O Y O Ga O Y O O Y O Ga O Y O O Y O O Y O O Y O Ga O Y O O Y O Ga O Y O O Y O O Y O O Y O Ga O Y O O Y O Ga O Y O O Y O O Y O O Y O Ga O Y O O Y O Ga O Y O O Y O O Y O O Y O Ga O Y O Mg Tb Mg Tb Mg Tb Mg Tb Mg Tb Mg Tb Mg Tb Mg Tb Mg Tb Mg Tb Mg Tb Mg Tb Mg Tb Mg Tb Mg Tb Mg Tb Mg Tb Mg Tb Mg Tb Mg Tb Mg Tb Mg Tb Mg Tb Mg Tb Mg Tb Mg Tb Mg Tb Mg Tb Mg Tb Mg Tb Mg Tb Mg Tb", "substrate_atoms": 180, "positions_from_the_learned_potential_A": [[1.51, 6.77, 7.6], [2.26, 4.75, 7.88], [1.37, 2.82, 7.84], [2.21, 1.25, 8.33], [3.99, 1.38, 8.66], [5.18, 6.66, 9.26], [3.93, 4.74, 9.15], [1.18, 4.93, 9.71], [5.35, 3.0, 9.79], [1.27, 1.09, 10.02], [3.99, 6.8, 11.16], [2.69, 4.8, 11.32], [3.92, 2.92, 11.53], [1.21, 3.19, 11.83], [2.44, 1.34, 11.93], [1.4, 6.39, 12.54], [4.98, 6.58, 12.71], [4.01, 5.1, 13.31], [5.15, 3.15, 13.43], [4.2, 0.84, 13.77], [1.5, 1.51, 14.31], [2.45, 6.28, 14.64], [1.31, 4.33, 14.77], [2.28, 2.85, 15.37], [4.1, 3.04, 15.53], [5.15, 1.02, 16.1], [3.92, 6.24, 16.26], [1.22, 6.53, 16.5], [0.0, 4.61, 16.78], [1.31, 2.59, 16.95], [4.01, 1.34, 18.02], [2.7, 6.38, 18.19], [3.92, 4.47, 18.48], [1.22, 4.76, 18.71], [2.45, 2.9, 18.88], [1.4, 0.88, 19.45], [4.98, 1.08, 19.6], [4.01, 6.67, 20.21], [5.15, 4.72, 20.33], [4.2, 2.41, 20.67], [1.5, 3.09, 21.2], [2.45, 0.78, 21.54], [1.31, 5.9, 21.66], [2.3, 4.42, 22.21], [4.1, 4.59, 22.5], [5.19, 2.6, 23.09], [3.95, 0.79, 23.23], [1.29, 1.05, 23.5], [0.02, 6.2, 23.61], [1.35, 4.17, 23.82], [4.22, 2.85, 25.23], [2.8, 0.9, 25.22], [3.9, 6.08, 25.24], [1.21, 6.34, 25.64], [2.54, 4.42, 25.65], [1.69, 2.5, 26.63], [5.14, 2.74, 26.95], [4.4, 0.93, 27.33], [5.02, 6.32, 27.06], [3.27, 4.9, 27.85], [1.51, 13.84, 7.6], [2.26, 11.82, 7.88], [1.37, 9.89, 7.84], [2.21, 8.33, 8.33], [3.99, 8.45, 8.66], [5.18, 13.74, 9.26], [3.93, 11.81, 9.15], [1.18, 12.0, 9.71], [5.35, 10.07, 9.79], [1.27, 8.16, 10.02], [3.99, 13.87, 11.16], [2.69, 11.88, 11.32], [3.92, 10.0, 11.53], [1.21, 10.26, 11.83], [2.44, 8.41, 11.93], [1.4, 13.47, 12.54], [4.98, 13.65, 12.71], [4.01, 12.17, 13.31], [5.15, 10.22, 13.43], [4.2, 7.91, 13.77], [1.5, 8.59, 14.31], [2.45, 13.35, 14.64], [1.31, 11.4, 14.77], [2.28, 9.92, 15.37], [4.1, 10.11, 15.53], [5.15, 8.1, 16.1], [3.92, 13.31, 16.26], [1.22, 13.6, 16.5], [0.0, 11.69, 16.78], [1.31, 9.66, 16.95], [4.01, 8.41, 18.02], [2.7, 13.46, 18.19], [3.92, 11.54, 18.48], [1.22, 11.84, 18.71], [2.45, 9.97, 18.88], [1.4, 7.96, 19.45], [4.98, 8.15, 19.6], [4.01, 13.74, 20.21], [5.15, 11.79, 20.33], [4.2, 9.49, 20.67], [1.5, 10.16, 21.2], [2.45, 7.85, 21.54], [1.31, 12.98, 21.66], [2.27, 11.49, 22.27], [4.09, 11.68, 22.47], [5.14, 9.67, 22.96], [3.92, 7.83, 23.15], [1.21, 8.11, 23.41], [5.36, 13.26, 23.65], [1.34, 11.2, 23.88], [4.02, 9.95, 24.98], [2.68, 7.97, 25.04], [3.84, 13.18, 25.36], [1.18, 13.38, 25.63], [2.48, 11.51, 25.8], [1.41, 9.44, 26.67], [4.98, 9.67, 26.56], [3.89, 8.23, 27.12], [5.09, 13.41, 27.15], [4.38, 11.22, 27.43], [1.51, 20.92, 7.6], [2.26, 18.9, 7.88], [1.37, 16.97, 7.84], [2.21, 15.4, 8.33], [3.99, 15.52, 8.66], [5.18, 20.81, 9.26], [3.93, 18.88, 9.15], [1.18, 19.08, 9.71], [5.35, 17.15, 9.79], [1.27, 15.24, 10.02], [3.99, 20.95, 11.16], [2.69, 18.95, 11.32], [3.92, 17.07, 11.53], [1.21, 17.33, 11.83], [2.44, 15.49, 11.93], [1.4, 20.54, 12.54], [4.98, 20.72, 12.71], [4.01, 19.24, 13.31], [5.15, 17.29, 13.43], [4.2, 14.98, 13.77], [1.5, 15.66, 14.31], [2.45, 20.42, 14.64], [1.31, 18.47, 14.77], [2.28, 16.99, 15.37], [4.1, 17.19, 15.53], [5.15, 15.17, 16.1], [3.92, 20.38, 16.26], [1.22, 20.67, 16.5], [0.0, 18.76, 16.78], [1.31, 16.73, 16.95], [4.01, 15.48, 18.02], [2.7, 20.53, 18.19], [3.92, 18.62, 18.48], [1.22, 18.91, 18.71], [2.45, 17.05, 18.88], [1.4, 15.03, 19.45], [4.98, 15.22, 19.6], [4.01, 20.82, 20.21], [5.15, 18.87, 20.33], [4.2, 16.56, 20.67], [1.5, 17.23, 21.2], [2.45, 14.92, 21.54], [1.31, 20.05, 21.66], [2.29, 18.57, 22.2], [4.08, 18.76, 22.48], [5.14, 16.73, 22.94], [3.89, 14.88, 23.17], [1.2, 15.15, 23.41], [0.05, 20.38, 23.65], [1.28, 18.3, 23.75], [4.01, 16.93, 24.94], [2.6, 15.06, 25.07], [3.99, 20.16, 25.32], [1.31, 20.43, 25.65], [2.52, 18.53, 25.53], [1.36, 16.73, 26.24], [4.98, 16.86, 26.5], [4.34, 15.42, 27.46], [5.2, 20.14, 27.13], [3.99, 18.21, 27.5], [2.25, 0.37, 42.8], [4.94, 0.37, 40.84], [2.24, 0.38, 38.92], [4.94, 0.38, 37.04], [2.24, 0.38, 35.14], [4.88, 0.32, 33.31], [1.92, 0.41, 31.16], [4.51, 0.97, 29.51], [2.25, 5.68, 42.8], [4.94, 5.68, 40.84], [2.24, 5.68, 38.92], [4.94, 5.68, 37.04], [2.24, 5.68, 35.14], [4.86, 5.73, 33.32], [1.9, 5.81, 31.25], [4.5, 5.04, 29.72], [4.94, 3.03, 42.8], [2.24, 3.03, 40.84], [4.94, 3.03, 38.92], [2.24, 3.03, 37.04], [4.94, 3.03, 35.14], [2.35, 3.08, 33.15], [5.13, 2.96, 31.69], [1.93, 3.3, 28.79], [2.25, 10.98, 42.8], [4.94, 10.98, 40.84], [2.24, 10.99, 38.92], [4.94, 10.99, 37.04], [2.24, 10.99, 35.14], [4.96, 10.92, 33.21], [2.27, 10.79, 31.26], [4.95, 11.05, 29.55], [4.94, 8.33, 42.8], [2.24, 8.33, 40.84], [4.94, 8.33, 38.92], [2.24, 8.33, 37.04], [4.94, 8.33, 35.14], [2.25, 8.3, 33.2], [4.99, 8.13, 30.99], [2.34, 8.51, 28.74], [2.25, 16.29, 42.8], [4.94, 16.29, 40.84], [2.24, 16.29, 38.92], [4.94, 16.29, 37.04], [2.24, 16.29, 35.14], [4.96, 16.38, 33.2], [2.25, 16.28, 31.35], [4.93, 16.22, 29.45], [4.94, 13.64, 42.8], [2.24, 13.64, 40.84], [4.94, 13.64, 38.92], [2.24, 13.64, 37.04], [4.94, 13.64, 35.14], [2.25, 13.58, 33.23], [4.97, 13.67, 31.4], [2.26, 13.55, 29.72], [4.94, 18.94, 42.8], [2.24, 18.94, 40.84], [4.94, 18.94, 38.92], [2.24, 18.94, 37.04], [4.94, 18.94, 35.14], [2.3, 18.97, 33.17], [5.15, 19.17, 31.11], [2.62, 18.75, 29.28]], "relaxed_positions_A": [[1.51, 6.77, 7.6], [2.26, 4.75, 7.88], [1.37, 2.82, 7.84], [2.21, 1.25, 8.33], [3.99, 1.38, 8.66], [5.18, 6.66, 9.26], [3.93, 4.74, 9.15], [1.18, 4.93, 9.71], [5.35, 3.0, 9.79], [1.27, 1.09, 10.02], [3.99, 6.8, 11.16], [2.69, 4.8, 11.32], [3.92, 2.92, 11.53], [1.21, 3.19, 11.83], [2.44, 1.34, 11.93], [1.4, 6.39, 12.54], [4.98, 6.58, 12.71], [4.01, 5.1, 13.31], [5.15, 3.15, 13.43], [4.2, 0.84, 13.77], [1.5, 1.51, 14.31], [2.45, 6.28, 14.64], [1.31, 4.33, 14.77], [2.28, 2.85, 15.37], [4.1, 3.04, 15.53], [5.15, 1.02, 16.1], [3.92, 6.24, 16.26], [1.22, 6.53, 16.5], [0.0, 4.61, 16.78], [1.31, 2.59, 16.95], [4.01, 1.34, 18.02], [2.7, 6.38, 18.19], [3.92, 4.47, 18.48], [1.22, 4.76, 18.71], [2.45, 2.9, 18.88], [1.4, 0.88, 19.45], [4.98, 1.08, 19.6], [4.01, 6.67, 20.21], [5.15, 4.72, 20.33], [4.2, 2.41, 20.67], [1.5, 3.09, 21.2], [2.45, 0.78, 21.54], [1.31, 5.9, 21.66], [2.27, 4.41, 22.24], [4.08, 4.6, 22.47], [5.13, 2.6, 23.16], [3.89, 0.82, 23.23], [1.24, 1.05, 23.47], [0.0, 6.2, 23.63], [1.31, 4.18, 23.83], [4.14, 2.87, 25.28], [2.66, 0.84, 25.25], [3.87, 6.07, 25.26], [1.17, 6.36, 25.65], [2.47, 4.42, 25.71], [1.59, 2.48, 26.65], [5.02, 2.73, 27.01], [4.26, 0.93, 27.38], [4.99, 6.35, 27.07], [3.19, 4.85, 27.86], [1.51, 13.84, 7.6], [2.26, 11.82, 7.88], [1.37, 9.89, 7.84], [2.21, 8.33, 8.33], [3.99, 8.45, 8.66], [5.18, 13.74, 9.26], [3.93, 11.81, 9.15], [1.18, 12.0, 9.71], [5.35, 10.07, 9.79], [1.27, 8.16, 10.02], [3.99, 13.87, 11.16], [2.69, 11.88, 11.32], [3.92, 10.0, 11.53], [1.21, 10.26, 11.83], [2.44, 8.41, 11.93], [1.4, 13.47, 12.54], [4.98, 13.65, 12.71], [4.01, 12.17, 13.31], [5.15, 10.22, 13.43], [4.2, 7.91, 13.77], [1.5, 8.59, 14.31], [2.45, 13.35, 14.64], [1.31, 11.4, 14.77], [2.28, 9.92, 15.37], [4.1, 10.11, 15.53], [5.15, 8.1, 16.1], [3.92, 13.31, 16.26], [1.22, 13.6, 16.5], [0.0, 11.69, 16.78], [1.31, 9.66, 16.95], [4.01, 8.41, 18.02], [2.7, 13.46, 18.19], [3.92, 11.54, 18.48], [1.22, 11.84, 18.71], [2.45, 9.97, 18.88], [1.4, 7.96, 19.45], [4.98, 8.15, 19.6], [4.01, 13.74, 20.21], [5.15, 11.79, 20.33], [4.2, 9.49, 20.67], [1.5, 10.16, 21.2], [2.45, 7.85, 21.54], [1.31, 12.98, 21.66], [2.28, 11.49, 22.26], [4.1, 11.68, 22.44], [5.15, 9.68, 22.99], [3.92, 7.84, 23.15], [1.21, 8.1, 23.39], [5.43, 13.27, 23.65], [1.37, 11.18, 23.87], [4.06, 9.93, 24.99], [2.67, 7.98, 25.05], [3.93, 13.15, 25.35], [1.26, 13.33, 25.62], [2.54, 11.52, 25.8], [1.41, 9.46, 26.6], [4.98, 9.7, 26.61], [3.85, 8.25, 27.11], [5.15, 13.5, 27.1], [4.39, 11.28, 27.4], [1.51, 20.92, 7.6], [2.26, 18.9, 7.88], [1.37, 16.97, 7.84], [2.21, 15.4, 8.33], [3.99, 15.52, 8.66], [5.18, 20.81, 9.26], [3.93, 18.88, 9.15], [1.18, 19.08, 9.71], [5.35, 17.15, 9.79], [1.27, 15.24, 10.02], [3.99, 20.95, 11.16], [2.69, 18.95, 11.32], [3.92, 17.07, 11.53], [1.21, 17.33, 11.83], [2.44, 15.49, 11.93], [1.4, 20.54, 12.54], [4.98, 20.72, 12.71], [4.01, 19.24, 13.31], [5.15, 17.29, 13.43], [4.2, 14.98, 13.77], [1.5, 15.66, 14.31], [2.45, 20.42, 14.64], [1.31, 18.47, 14.77], [2.28, 16.99, 15.37], [4.1, 17.19, 15.53], [5.15, 15.17, 16.1], [3.92, 20.38, 16.26], [1.22, 20.67, 16.5], [0.0, 18.76, 16.78], [1.31, 16.73, 16.95], [4.01, 15.48, 18.02], [2.7, 20.53, 18.19], [3.92, 18.62, 18.48], [1.22, 18.91, 18.71], [2.45, 17.05, 18.88], [1.4, 15.03, 19.45], [4.98, 15.22, 19.6], [4.01, 20.82, 20.21], [5.15, 18.87, 20.33], [4.2, 16.56, 20.67], [1.5, 17.23, 21.2], [2.45, 14.92, 21.54], [1.31, 20.05, 21.66], [2.28, 18.57, 22.24], [4.09, 18.76, 22.41], [5.16, 16.74, 23.03], [3.95, 14.85, 23.12], [1.25, 15.13, 23.37], [-0.01, 20.36, 23.66], [1.25, 18.34, 23.76], [4.02, 16.99, 24.95], [2.73, 15.07, 25.06], [3.82, 20.13, 25.22], [1.13, 20.44, 25.63], [2.37, 18.45, 25.68], [1.41, 16.43, 26.03], [5.16, 17.07, 26.55], [4.31, 15.48, 27.35], [4.92, 20.06, 27.06], [2.93, 19.16, 27.71], [1.99, 0.46, 42.86], [4.68, 0.46, 40.91], [1.99, 0.46, 38.99], [4.68, 0.46, 37.1], [1.98, 0.46, 35.2], [4.63, 0.38, 33.44], [1.81, 0.6, 31.4], [4.42, 0.89, 29.57], [1.99, 5.77, 42.86], [4.68, 5.77, 40.91], [1.99, 5.77, 38.99], [4.68, 5.77, 37.1], [1.98, 5.77, 35.2], [4.63, 5.82, 33.34], [1.79, 5.94, 31.21], [4.41, 4.99, 29.67], [4.69, 3.12, 42.86], [1.99, 3.11, 40.91], [4.68, 3.12, 38.99], [1.98, 3.12, 37.1], [4.68, 3.12, 35.2], [2.02, 3.25, 33.2], [4.77, 2.95, 31.75], [1.85, 3.19, 28.78], [1.99, 11.07, 42.86], [4.68, 11.07, 40.91], [1.99, 11.07, 38.99], [4.68, 11.07, 37.1], [1.98, 11.07, 35.2], [4.72, 11.01, 33.25], [2.01, 10.88, 31.35], [4.7, 11.22, 29.59], [4.69, 8.42, 42.86], [1.99, 8.42, 40.91], [4.68, 8.42, 38.99], [1.98, 8.42, 37.1], [4.68, 8.42, 35.2], [2.03, 8.38, 33.27], [4.81, 8.24, 31.01], [2.27, 8.71, 28.68], [1.99, 16.38, 42.86], [4.68, 16.38, 40.91], [1.99, 16.38, 38.99], [4.68, 16.38, 37.1], [1.98, 16.38, 35.2], [4.67, 16.45, 33.27], [1.93, 16.4, 31.43], [4.58, 16.31, 29.37], [4.69, 13.73, 42.86], [1.99, 13.72, 40.91], [4.68, 13.73, 38.99], [1.98, 13.73, 37.1], [4.68, 13.73, 35.2], [2.02, 13.65, 33.3], [4.76, 13.79, 31.5], [2.06, 13.68, 29.87], [4.69, 19.03, 42.86], [1.99, 19.03, 40.91], [4.68, 19.03, 38.99], [1.98, 19.03, 37.1], [4.68, 19.03, 35.2], [1.99, 19.07, 33.33], [4.72, 19.14, 31.36], [2.07, 19.09, 29.57]], "largest_force_eV_per_A": 0.058}, "notes_on_the_results": {"warnings": ["The joined cell has rearranged, moving an atom of O in Y₃GaO₆ by 1.6 Å, and another search could end elsewhere.", "The crystals have begun to react or mix, and the values include that. These atoms have lost at least half of their shortest bonds to their own crystal, and are bonded to the other: 2 O of Y₃GaO₆ (from Ga to Tb)."]}, "run_times": ["structure search with the learned potential PET-MAD and D3 (244 atoms): 392 s on 16 vCPUs (Intel Xeon).", "r²SCAN+rVV10 potentials and edges of a bulk crystal in our DFT code (20 atoms): 9 s on 16 vCPUs (AMD EPYC).", "HSE06 band edges of a bulk crystal in our DFT code (20 atoms): 7 s on 60 vCPUs (AMD EPYC).", "r²SCAN+rVV10 relaxation of a slab in our DFT code, 4 runs (64 to 244 atoms): 63 to 3,130 s each on 16 vCPUs (AMD EPYC).", "r²SCAN+rVV10 single point of a slab in our DFT code (244 atoms): 371 s on 60 vCPUs (Intel Xeon).", "r²SCAN+rVV10 single point of a slab in our DFT code, 3 runs (64 to 180 atoms): 28 to 219 s each on 16 vCPUs (AMD EPYC).", "r²SCAN+rVV10 relaxation of a slab in our DFT code (244 atoms): 4,077 s on 60 vCPUs (Intel Xeon).", "r²SCAN+rVV10 single point of a slab in our DFT code (244 atoms): 3,183 s on 60 vCPUs (Intel Xeon).", "r²SCAN+rVV10 relaxation of a slab in our DFT code, with no result as it stopped with an error, 2 runs: 597 to 602 s each on 16 vCPUs (AMD EPYC)."]}